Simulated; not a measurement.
{"series": "Paramagnetic pairs with F on a site of O in θ-Al₂O₃, at the charge 0", "what_changes": "its partner (a small v is a vacancy)", "about": "These values are gathered from the members' own records, and the series may have further members that aren't given here. A pair of members is compared in the methods that have both. The methods disagree on it if two put it in opposite orders, each by more than any stated margin, and it's otherwise too close to tell if one is within that margin. Signs are counted likewise. A percentage is null where the mean size is within the margin. Agreement between methods doesn't show that they're right.", "quantities": [{"quantity": "the principal hyperfine coupling of ²⁷Al, for the shell and along the axis where it's largest in HSE06, in MHz", "methods_and_checks": ["These are calculated by DFT in VASP, in HSE06, a dielectric-dependent PBE0, r²SCAN and PBEsol, all at HSE06's static structure, with no spin–orbit coupling. Even in the hybrids, a small isotropic part can be off by tens of per cent or more for that reason, as each record's tests on radicals show. Each cell has one k-point. For the same spin density a coupling goes as 1/S. Against measured couplings, HSE06's median error in size was 7% for nuclei other than transition-metal guests' own, which passed our check, and 39% for those, which missed it: d³ and d⁵ ions were too small, and the d⁷ and d⁸ ions of Co, Ni and Cu too large."], "members": [{"member": "Ga_Al, S = 1/2", "note": "on site 1 of Al's 2 kinds (4 O at a mean 1.77 Å in the crystal) and site 1 of O's 3 kinds (3 Al at a mean 1.83 Å in the crystal); never the lowest charge", "HSE06": 23.8, "DD-PBE0": 22.0, "r²SCAN": 24.3, "PBEsol": 29.9}, {"member": "v_O, S = 1/2", "note": "on site 1 of O's 3 kinds (3 Al at a mean 1.83 Å in the crystal) and site 3 of O's 3 kinds (3 Al at a mean 1.79 Å in the crystal)", "HSE06": 617.0, "DD-PBE0": 619.0, "r²SCAN": 620.0, "PBEsol": 601.0}], "agreement": {"margin": 1.0, "all methods": {"on_each_member's_sign": {"agree": 2, "disagree": 0}, "on_each_pair's_order": {"agree": 1, "disagree": 0}}, "DD-PBE0 against HSE06": {"on_each_member's_sign": {"agree": 2, "disagree": 0}, "on_each_pair's_order": {"agree": 1, "disagree": 0}, "mean_difference": 0.1, "mean_absolute_difference_as_percent_of_the_mean_size": 0.6, "mean_absolute_difference_in_changes_between_members_as_percent_of_their_mean_size": 0.6}, "r²SCAN against HSE06": {"on_each_member's_sign": {"agree": 2, "disagree": 0}, "on_each_pair's_order": {"agree": 1, "disagree": 0}, "mean_difference": 1.75, "mean_absolute_difference_as_percent_of_the_mean_size": 0.5, "mean_absolute_difference_in_changes_between_members_as_percent_of_their_mean_size": 0.4}, "PBEsol against HSE06": {"on_each_member's_sign": {"agree": 2, "disagree": 0}, "on_each_pair's_order": {"agree": 1, "disagree": 0}, "mean_difference": -4.95, "mean_absolute_difference_as_percent_of_the_mean_size": 3.4, "mean_absolute_difference_in_changes_between_members_as_percent_of_their_mean_size": 3.7}}}, {"quantity": "the principal hyperfine coupling of ¹⁷O, for the shell and along the axis where it's largest in HSE06, in MHz", "methods_and_checks": ["These are calculated by DFT in VASP, in HSE06, a dielectric-dependent PBE0, r²SCAN and PBEsol, all at HSE06's static structure, with no spin–orbit coupling. Even in the hybrids, a small isotropic part can be off by tens of per cent or more for that reason, as each record's tests on radicals show. Each cell has one k-point. For the same spin density a coupling goes as 1/S. Against measured couplings, HSE06's median error in size was 7% for nuclei other than transition-metal guests' own, which passed our check, and 39% for those, which missed it: d³ and d⁵ ions were too small, and the d⁷ and d⁸ ions of Co, Ni and Cu too large."], "members": [{"member": "Ga_Al, S = 1/2", "note": "on site 1 of Al's 2 kinds (4 O at a mean 1.77 Å in the crystal) and site 1 of O's 3 kinds (3 Al at a mean 1.83 Å in the crystal); never the lowest charge", "HSE06": -159.0, "DD-PBE0": -161.0, "r²SCAN": -161.0, "PBEsol": -148.0}, {"member": "v_O, S = 1/2", "note": "on site 1 of O's 3 kinds (3 Al at a mean 1.83 Å in the crystal) and site 3 of O's 3 kinds (3 Al at a mean 1.79 Å in the crystal)", "HSE06": -74.9, "DD-PBE0": -75.0, "r²SCAN": -78.0, "PBEsol": -77.5}], "agreement": {"margin": 1.0, "all methods": {"on_each_member's_sign": {"agree": 2, "disagree": 0}, "on_each_pair's_order": {"agree": 1, "disagree": 0}}, "DD-PBE0 against HSE06": {"on_each_member's_sign": {"agree": 2, "disagree": 0}, "on_each_pair's_order": {"agree": 1, "disagree": 0}, "mean_difference": -1.05, "mean_absolute_difference_as_percent_of_the_mean_size": 0.9, "mean_absolute_difference_in_changes_between_members_as_percent_of_their_mean_size": 2.3}, "r²SCAN against HSE06": {"on_each_member's_sign": {"agree": 2, "disagree": 0}, "on_each_pair's_order": {"agree": 1, "disagree": 0}, "mean_difference": -2.55, "mean_absolute_difference_as_percent_of_the_mean_size": 2.2, "mean_absolute_difference_in_changes_between_members_as_percent_of_their_mean_size": 1.3}, "PBEsol against HSE06": {"on_each_member's_sign": {"agree": 2, "disagree": 0}, "on_each_pair's_order": {"agree": 1, "disagree": 0}, "mean_difference": 4.2, "mean_absolute_difference_as_percent_of_the_mean_size": 5.8, "mean_absolute_difference_in_changes_between_members_as_percent_of_their_mean_size": 16.2}}}]}